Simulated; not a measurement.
{"material": "F-43m BeTe(110) on P2₁/m Bi₂In₄S₉(001)", "family": "junctions of semiconductors and insulators", "design": {"substrate": "Bi2In4S9", "film": "BeTe", "fit": 1}, "method": "One abrupt interface between two stoichiometric slabs in vacuum, at 0 K, with the film strained to the substrate. Indices are on the axes of each space group's standard setting. Each crystal was relaxed beforehand in r²SCAN+rVV10 in VASP. The learned potential PET-MAD ranked its faces and endings, and with D3 chose the arrangement, and but for magnetic metals and some other magnets set the film's thinning and inner displacements and each slab's far face, which DFT holds as they are. r²SCAN+rVV10 in our DFT code (PAW, 480 eV, dipole correction) relaxed up to 6 Å on each side of the interface, and the same atoms of each slab alone, for up to three pairs of endings. The values are those of the pair with the highest work of separation less the cost of its two cuts, which is the potential's less what the bare slabs gain in DFT. Band edges are those of the unstrained bulk crystals in HSE06, plus any spin–orbit shift from r²SCAN in VASP, lined up by the atoms' potentials in each slab's middle, and followed to the interface along any field there.", "check_against_measurements": {"summary": "The valence offsets were compared with published measurements on 103 pairs, whatever face was measured, and the conduction offsets on 40, many of them derived from measured gaps. They were 0.91 and 0.93 eV off (root mean square). Half of the valence offsets were within 0.38 eV, but 19 missed by over 1 eV, and the worst by 3.9 eV. Sorted afterwards, those with a face that is said to be made neutral by a partly filled plane, or with a warning of a field, did no better than predicting no change, and those with a gap of over 6 eV were about 1.2 eV off. The work and the dipole are unchecked. About a fifth of the library was added after this comparison: most of its magnets, ordered alloys and semimetals, every crystal of over 24 atoms, and those with Pr, Nd or a noble gas.", "properties": {"valence offset": {"bar": "missed, with a mean error in a change of 0.92 eV, against a bar of 0.35 and 1.76 for predicting no change", "least_change_taken_as_resolved": "0.95 eV"}, "conduction offset": {"bar": "missed, with a mean error in a change of 0.70 eV, against a bar of 0.35 and 1.42 for predicting no change", "least_change_taken_as_resolved": "0.95 eV"}}}, "warnings": ["Only those faces of Bi₂In₄S₉ that have small cells were tried, so it may have one of lower energy.", "Nothing tests how far the two crystals would react in time, or whether this interface could be grown. Other faces, endings or oxygen contents can give very different values."], "caution": "Some of these results are doubtful; see the notes after them.", "substrate": {"formula": "Bi2In4S9", "space_group": "P2_1/m", "lattice_lengths_A": [11.127, 3.925, 16.244], "face": "(001)", "cells_in_the_ending": 1, "outer_planes_before_relaxing": "S, BiS at 0.4 Å, In at 0.8 Å, S at 1.8 Å", "on_the_relaxed_bare_face": "each element's outermost atom lies at a depth of 0.0 Å for S, 0.9 Å for In and 1.4 Å for Bi", "hse06_gap_eV": 2.3, "r2scan_rvv10_gap_without_spin_orbit_coupling_eV": 2.06, "spin_orbit_coupling_included": true, "bare_ionisation_energy_eV": 6.45, "bare_electron_affinity_eV": 4.15}, "film": {"formula": "BeTe", "space_group": "F-43m", "lattice_lengths_A": [5.645, 5.645, 5.645], "face": "(110)", "cells_in_the_ending": 1, "outer_planes_before_relaxing": "BeTe, BeTe at 2.0 Å", "on_the_relaxed_bare_face": "each element's outermost atom lies at a depth of 0.0 Å for Te and 0.6 Å for Be", "note": "The lattice lengths are the unstrained crystal's, and the bare levels the strained film's.", "hse06_gap_eV": 2.38, "r2scan_rvv10_gap_without_spin_orbit_coupling_eV": 2.3, "spin_orbit_coupling_included": true, "bare_ionisation_energy_eV": 5.36, "bare_electron_affinity_eV": 2.98}, "fit": "2 cells of BeTe(110) on 1 of Bi₂In₄S₉(001), with [1-10] along [010], in 43.7 Å² and 100 atoms; the film is strained by −1.4% and −1.7% in the plane and +0.9% along its normal", "values": {"valence_offset_eV": 1.29, "conduction_offset_eV": 1.37, "work_of_separation_J_per_m2": 0.87, "shortest_distance_across_A": 2.04, "interface_dipole_eV": 0.2, "alignment": "staggered (type II), with the lower conduction edge in Bi₂In₄S₉ and the higher valence edge in BeTe"}, "standard_errors": {}, "definitions": {"valence_offset_eV": "The film's valence edge less the substrate's.", "conduction_offset_eV": "The film's conduction edge less the substrate's.", "work_of_separation_J_per_m2": "The energy to part the interface into two relaxed slabs, with the film still strained.", "shortest_distance_across_A": "The shortest distance between an atom of the substrate and one of the film.", "interface_dipole_eV": "How far joining raises the film's levels against the substrate's, from where a common vacuum level puts them."}, "search": ["the learned potential PET-MAD, with D3's dispersion, relaxed 48 placings of 3 pairs of endings, and has a work of separation of 0.92 J/m² for this one", "Bi₂In₄S₉ ends, before relaxing and in one cell of its face, in S, BiS at 0.4 Å, In at 0.8 Å, S at 1.8 Å", "BeTe ends, before relaxing and in one cell of its face, in BeTe, BeTe at 2.0 Å"], "other_endings": ["in the same DFT with Bi₂In₄S₉ ending in Bi, InS₂ at 0.3 Å, S at 0.7 Å, S at 2.6 Å, which ranks 0.26 J/m² behind: valence offset +1.13 eV, conduction offset +1.21 eV, dipole +0.20 eV and work of separation 0.64 J/m², with a bare ionisation energy of 6.29 eV for Bi₂In₄S₉ and Be–S nearest across (its joined cell's furthest atom, of S, moved 0.93 Å)", "in the same DFT with Bi₂In₄S₉ ending in Bi, S at 0.3 Å, S at 2.6 Å, InS at 3.0 Å (the cut goes through a plane of InS₂, and leaves it partly filled, with S), which ranks 0.68 J/m² behind: valence offset +0.80 eV, conduction offset +0.88 eV, dipole +1.44 eV and work of separation 0.27 J/m², with a bare ionisation energy of 4.72 eV for Bi₂In₄S₉ and Be–S nearest across (its joined cell's furthest atom, of Bi, moved 1.46 Å; less sure, for states deep in a bare slab's gap, a rearranged joined cell and a rearranged bare slab)"], "bonding": "shortest distance across 2.04 Å (Be–S, the film's atom first); contacts within 1.17 times their covalent radii and 0.7 Å of both atoms' shortest: Be–S 4.6 per nm² at 2.04–2.12 Å, Te–In 2.3 per nm² at 2.95 Å, Te–Bi 2.3 per nm² at 3.15 Å", "structure": {"cell_A": [[3.925, 0.0, 0.0], [0.0, 11.127, 0.0], [0.0, 0.0, 64.8]], "symbols": "S S Bi In S In S S S In Bi S S In S S In S S Bi In S S S In S In Bi S S S S Bi In S In S S S In Bi S S In S S In S S Bi In S S S In S In Bi S S Be Te Be Te Be Te Be Te Be Te Be Te Be Te Be Te Be Te Be Te Be Te Be Te Be Te Be Te Be Te Be Te Be Te Be Te Be Te Be Te", "substrate_atoms": 60, "positions_from_the_learned_potential_A": [[2.93, 2.21, 6.89], [0.99, 8.76, 7.41], [0.99, 0.07, 8.31], [0.97, 3.62, 7.78], [2.94, 5.41, 8.19], [2.95, 7.98, 9.01], [2.95, 10.5, 9.97], [0.98, 3.0, 10.25], [0.98, 7.21, 10.56], [2.94, 4.55, 10.64], [0.98, 10.96, 12.68], [2.94, 5.21, 13.01], [2.94, 1.67, 13.03], [0.98, 6.85, 13.06], [2.94, 8.85, 13.41], [0.98, 10.97, 15.27], [2.94, 1.84, 15.62], [0.98, 7.02, 15.65], [0.98, 3.49, 15.66], [2.94, 8.86, 16.0], [0.98, 4.77, 17.75], [2.94, 0.72, 17.87], [2.94, 6.06, 18.54], [0.98, 9.23, 19.39], [0.98, 0.73, 19.47], [0.98, 3.29, 19.86], [2.94, 4.76, 20.89], [2.94, 8.91, 21.19], [2.94, 0.43, 21.37], [0.98, 6.32, 21.71], [2.94, 3.59, 23.17], [0.98, 9.48, 23.51], [0.98, 1.0, 23.69], [0.98, 5.15, 23.99], [2.94, 6.63, 25.02], [2.94, 9.18, 25.4], [2.94, 0.69, 25.49], [0.98, 3.85, 26.34], [0.98, 9.19, 27.01], [2.94, 5.14, 27.13], [0.98, 1.05, 28.88], [2.94, 6.42, 29.21], [2.94, 2.89, 29.23], [0.98, 8.07, 29.26], [2.94, 10.07, 29.6], [0.98, 1.06, 31.47], [2.94, 3.06, 31.82], [0.98, 8.24, 31.85], [0.98, 4.71, 31.86], [2.94, 10.08, 32.19], [0.82, 6.1, 33.85], [3.14, 1.94, 34.07], [2.78, 7.24, 34.8], [1.48, 10.44, 35.36], [1.24, 1.96, 35.67], [0.71, 4.46, 35.93], [2.47, 5.71, 37.17], [3.45, 10.01, 37.1], [3.5, 1.55, 37.61], [0.33, 7.23, 37.96], [1.93, 5.79, 57.24], [3.9, 6.9, 57.91], [3.9, 8.13, 55.79], [1.93, 3.99, 55.7], [1.93, 5.38, 53.69], [3.9, 6.78, 53.72], [3.89, 8.14, 51.71], [1.93, 3.99, 51.71], [1.93, 5.36, 49.69], [3.89, 6.77, 49.69], [3.89, 8.14, 47.68], [1.93, 3.99, 47.68], [1.93, 5.36, 45.66], [3.89, 6.77, 45.66], [3.89, 8.15, 43.67], [1.93, 3.97, 43.67], [1.92, 5.3, 41.64], [3.88, 6.7, 41.72], [3.9, 8.08, 39.78], [1.94, 4.01, 39.57], [1.93, 0.22, 57.24], [3.9, 1.34, 57.91], [3.9, 2.57, 55.79], [1.93, 9.56, 55.7], [1.93, 10.94, 53.69], [3.9, 1.22, 53.72], [3.89, 2.58, 51.71], [1.93, 9.55, 51.71], [1.93, 10.92, 49.69], [3.89, 1.21, 49.69], [3.89, 2.58, 47.68], [1.93, 9.55, 47.68], [1.93, 10.92, 45.66], [3.89, 1.21, 45.66], [3.9, 2.58, 43.64], [1.94, 9.56, 43.67], [1.96, 11.01, 41.71], [3.92, 1.27, 41.58], [3.86, 2.54, 39.43], [1.89, 9.56, 39.81]], "relaxed_positions_A": [[2.93, 2.21, 6.89], [0.99, 8.76, 7.41], [0.99, 0.07, 8.31], [0.97, 3.62, 7.78], [2.94, 5.41, 8.19], [2.95, 7.98, 9.01], [2.95, 10.5, 9.97], [0.98, 3.0, 10.25], [0.98, 7.21, 10.56], [2.94, 4.55, 10.64], [0.98, 10.96, 12.68], [2.94, 5.21, 13.01], [2.94, 1.67, 13.03], [0.98, 6.85, 13.06], [2.94, 8.85, 13.41], [0.98, 10.97, 15.27], [2.94, 1.84, 15.62], [0.98, 7.02, 15.65], [0.98, 3.49, 15.66], [2.94, 8.86, 16.0], [0.98, 4.77, 17.75], [2.94, 0.72, 17.87], [2.94, 6.06, 18.54], [0.98, 9.23, 19.39], [0.98, 0.73, 19.47], [0.98, 3.29, 19.86], [2.94, 4.76, 20.89], [2.94, 8.91, 21.19], [2.94, 0.43, 21.37], [0.98, 6.32, 21.71], [2.94, 3.59, 23.17], [0.98, 9.48, 23.51], [0.98, 1.0, 23.69], [0.98, 5.15, 23.99], [2.94, 6.63, 25.02], [2.94, 9.18, 25.4], [2.94, 0.69, 25.49], [0.98, 3.85, 26.34], [0.98, 9.19, 27.01], [2.94, 5.14, 27.13], [0.98, 1.05, 28.88], [2.94, 6.42, 29.21], [2.94, 2.89, 29.23], [0.98, 8.07, 29.26], [2.94, 10.07, 29.6], [0.98, 1.06, 31.47], [2.94, 3.06, 31.82], [0.98, 8.24, 31.85], [0.98, 4.71, 31.86], [2.94, 10.08, 32.19], [0.81, 6.06, 33.9], [3.14, 1.94, 34.07], [2.77, 7.23, 34.8], [1.49, 10.44, 35.33], [1.24, 1.94, 35.68], [0.71, 4.44, 35.95], [2.46, 5.69, 37.21], [3.46, 10.0, 37.09], [3.49, 1.53, 37.61], [0.32, 7.22, 37.96], [1.93, 5.79, 57.26], [3.9, 6.9, 57.92], [3.9, 8.13, 55.81], [1.94, 3.99, 55.71], [1.93, 5.38, 53.71], [3.9, 6.79, 53.74], [3.9, 8.14, 51.73], [1.93, 3.99, 51.73], [1.93, 5.36, 49.71], [3.9, 6.77, 49.71], [3.9, 8.14, 47.7], [1.93, 3.99, 47.7], [1.93, 5.36, 45.68], [3.9, 6.77, 45.68], [3.9, 8.15, 43.68], [1.93, 3.97, 43.68], [1.92, 5.3, 41.66], [3.88, 6.7, 41.73], [3.9, 8.08, 39.78], [1.93, 4.0, 39.58], [1.93, 0.22, 57.26], [3.9, 1.34, 57.92], [3.9, 2.57, 55.81], [1.94, 9.56, 55.71], [1.93, 10.94, 53.71], [3.9, 1.22, 53.74], [3.9, 2.58, 51.73], [1.93, 9.55, 51.73], [1.93, 10.92, 49.71], [3.9, 1.21, 49.71], [3.9, 2.58, 47.7], [1.93, 9.55, 47.7], [1.93, 10.92, 45.68], [3.9, 1.21, 45.68], [3.9, 2.57, 43.66], [1.94, 9.57, 43.67], [1.95, 11.0, 41.71], [3.91, 1.26, 41.59], [3.85, 2.53, 39.44], [1.89, 9.57, 39.79]], "largest_force_eV_per_A": 0.044}, "notes_on_the_results": {"known_limit": "Our DFT code often warns that a k-mesh, which is shifted off Γ, lacks the crystal's symmetry. For 107 bulk crystals with that warning, the HSE06 gaps were within 0.1 eV of VASP's. Its effect on the slabs is untested. Bi₂In₄S₉'s gap here, which adds spin–orbit shifts from r²SCAN in VASP to HSE06's edges at a set of k-points, is probably wider than HSE06's own. "}, "run_times": ["structure search with the learned potential PET-MAD and D3 (100 atoms): 170 s on 16 vCPUs (AMD EPYC).", "r²SCAN+rVV10 potentials and edges of a bulk crystal in our DFT code, 2 runs (2 to 30 atoms): 4 to 28 s each on 16 vCPUs (AMD EPYC).", "HSE06 band edges of a bulk crystal in our DFT code (30 atoms): 12 s on 60 vCPUs (AMD EPYC).", "HSE06 band edges of a bulk crystal in our DFT code (2 atoms): 6 s on 16 vCPUs (Intel Xeon).", "r²SCAN+rVV10 relaxation of a slab in our DFT code, 7 runs (40 to 100 atoms): 40 to 164 s each on 16 vCPUs (AMD EPYC, Intel Xeon).", "r²SCAN+rVV10 single point of a slab in our DFT code, 7 runs (40 to 100 atoms): 28 to 161 s each on 16 vCPUs (AMD EPYC, Intel Xeon)."]}